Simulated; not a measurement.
{"material": "F-43m TiNiSn(100) on I4/mmm Ba₂ZrO₄(001)", "family": "junctions of semiconductors and insulators", "design": {"substrate": "Ba2ZrO4", "film": "TiNiSn", "fit": 1}, "method": "One abrupt interface between two stoichiometric slabs in vacuum, at 0 K, with the film strained to the substrate. Indices are on the axes of each space group's standard setting. Each crystal was relaxed beforehand in r²SCAN+rVV10 in VASP. The learned potential PET-MAD ranked its faces and endings, and with D3 chose the arrangement, and but for magnetic metals and some other magnets set the film's thinning and inner displacements and each slab's far face, which DFT holds as they are. r²SCAN+rVV10 in our DFT code (PAW, 480 eV, dipole correction) relaxed up to 6 Å on each side of the interface, and the same atoms of each slab alone, for up to three pairs of endings. The values are those of the pair with the highest work of separation less the cost of its two cuts, which is the potential's less what the bare slabs gain in DFT. Band edges are those of the unstrained bulk crystals in HSE06, plus any spin–orbit shift from r²SCAN in VASP, lined up by the atoms' potentials in each slab's middle, and followed to the interface along any field there.", "check_against_measurements": {"summary": "The valence offsets were compared with published measurements on 103 pairs, whatever face was measured, and the conduction offsets on 40, many of them derived from measured gaps. They were 0.91 and 0.93 eV off (root mean square). Half of the valence offsets were within 0.38 eV, but 19 missed by over 1 eV, and the worst by 3.9 eV. Sorted afterwards, those with a face that is said to be made neutral by a partly filled plane, or with a warning of a field, did no better than predicting no change, and those with a gap of over 6 eV were about 1.2 eV off. The work and the dipole are unchecked. About a fifth of the library was added after this comparison: most of its magnets, ordered alloys and semimetals, every crystal of over 24 atoms, and those with Pr, Nd or a noble gas.", "properties": {"valence offset": {"bar": "missed, with a mean error in a change of 0.92 eV, against a bar of 0.35 and 1.76 for predicting no change", "least_change_taken_as_resolved": "0.95 eV"}, "conduction offset": {"bar": "missed, with a mean error in a change of 0.70 eV, against a bar of 0.35 and 1.42 for predicting no change", "least_change_taken_as_resolved": "0.95 eV"}}}, "known_limit": "Our DFT code often warns that a k-mesh, which is shifted off Γ, lacks the crystal's symmetry. For 107 bulk crystals with that warning, the HSE06 gaps were within 0.1 eV of VASP's. Its effect on the slabs is untested.", "warnings": ["Nothing tests how far the two crystals would react in time, or whether this interface could be grown. Other faces, endings or oxygen contents can give very different values."], "caution": "Some of these results are doubtful; see the notes after them.", "substrate": {"formula": "Ba2ZrO4", "space_group": "I4/mmm", "lattice_lengths_A": [4.182, 4.182, 13.431], "face": "(001)", "cells_in_the_ending": 1, "outer_planes_before_relaxing": "BaO, ZrO₂ at 2.1 Å", "on_the_relaxed_bare_face": "each element's outermost atom lies at a depth of 0.0 Å for O, 0.1 Å for Ba and 2.1 Å for Zr", "hse06_gap_eV": 4.61, "r2scan_rvv10_gap_without_spin_orbit_coupling_eV": 3.61, "spin_orbit_coupling_included": true, "bare_ionisation_energy_eV": 4.72, "bare_electron_affinity_eV": 0.11}, "film": {"formula": "TiNiSn", "space_group": "F-43m", "lattice_lengths_A": [5.893, 5.893, 5.893], "face": "(100)", "cells_in_the_ending": 2, "outer_planes_before_relaxing": "Ni, Ti₂Sn₂ at 1.5 Å, Ni₂ at 2.9 Å", "on_the_relaxed_bare_face": "each element's outermost atom lies at a depth of 0.0 Å for Ni, 1.1 Å for Sn and 1.3 Å for Ti", "note": "The lattice lengths are the unstrained crystal's, and the bare levels the strained film's.", "hse06_gap_eV": 0.6, "r2scan_rvv10_gap_without_spin_orbit_coupling_eV": 0.54, "spin_orbit_coupling_included": true, "bare_ionisation_energy_eV": 4.65, "bare_electron_affinity_eV": 4.06}, "fit": "2 cells of TiNiSn(100) on 2 of Ba₂ZrO₄(001), with [001] along [1-10], in 35.0 Å² and 90 atoms; the film is strained by +0.4% and +0.4% in the plane and −0.1% along its normal", "values": {"valence_offset_eV": 2.18, "conduction_offset_eV": -1.83, "work_of_separation_J_per_m2": 1.32, "shortest_distance_across_A": 1.84, "interface_dipole_eV": 2.12, "alignment": "straddling (type I), with the lower conduction edge in TiNiSn and the higher valence edge in TiNiSn"}, "standard_errors": {}, "definitions": {"valence_offset_eV": "The film's valence edge less the substrate's.", "conduction_offset_eV": "The film's conduction edge less the substrate's.", "work_of_separation_J_per_m2": "The energy to part the interface into two relaxed slabs, with the film still strained.", "shortest_distance_across_A": "The shortest distance between an atom of the substrate and one of the film.", "interface_dipole_eV": "How far joining raises the film's levels against the substrate's, from where a common vacuum level puts them."}, "search": ["the learned potential PET-MAD, with D3's dispersion, relaxed 32 placings, and has a work of separation of 1.48 J/m² for this one", "Ba₂ZrO₄ ends, before relaxing and in one cell of its face, in BaO, ZrO₂ at 2.1 Å", "TiNiSn(100) is made neutral by a partly filled outer plane, and ends, before relaxing and in 2 cells of its face, in Ni, Ti₂Sn₂ at 1.5 Å, Ni₂ at 2.9 Å"], "other_endings": [], "bonding": "shortest distance across 1.84 Å (Ni–O, the film's atom first); contacts within 1.17 times their covalent radii and 0.7 Å of both atoms' shortest: Ni–O 2.9 per nm² at 1.84 Å, Sn–Ba 11.4 per nm² at 3.88–3.95 Å, Ti–Ba 11.4 per nm² at 4.06–4.12 Å", "structure": {"cell_A": [[4.182, 4.182, 0.0], [-4.182, 4.182, 0.0], [0.0, 0.0, 56.0]], "symbols": "O Ba Zr O O Ba O O Ba Zr O O Ba O O Ba Zr O O Ba O O Ba Zr O O Ba O O Ba Zr O O Ba O O Ba Zr O O Ba O Ni Ti Sn Ti Sn Ni Ni Ti Sn Ti Sn Ni Ni Ti Sn Ti Sn Ni Ni Ti Sn Ti Sn Ni Ni Ti Sn Ti Sn Ni Ni Ti Sn Ti Sn Ni Ni Ti Sn Ti Sn Ni Ni Ti Sn Ti Sn Ni", "substrate_atoms": 42, "positions_from_the_learned_potential_A": [[4.17, 4.19, 6.65], [-2.09, 6.28, 6.77], [4.18, 4.18, 8.72], [-2.1, 4.18, 8.72], [-0.01, 2.09, 8.72], [2.09, 2.09, 10.72], [-0.01, 0.01, 10.87], [2.09, 2.09, 13.33], [0.0, 0.0, 13.46], [2.09, 2.09, 15.45], [0.0, 2.09, 15.45], [-2.09, 4.18, 15.45], [0.0, 0.0, 17.43], [2.09, 2.09, 17.57], [-4.07, 4.19, 20.05], [-2.1, 6.26, 20.17], [4.17, 4.18, 22.12], [-2.1, 4.19, 22.29], [-0.01, 2.08, 22.18], [2.03, 2.14, 24.2], [4.08, 4.17, 24.31], [-0.01, 4.19, 6.65], [-2.09, 2.09, 6.77], [-0.0, 4.18, 8.72], [2.09, 4.18, 8.72], [-0.01, 6.27, 8.72], [2.09, 6.27, 10.72], [-0.01, 4.19, 10.87], [-2.09, 2.09, 13.33], [0.0, 4.18, 13.46], [-2.09, 2.09, 15.45], [-0.0, 6.27, 15.45], [2.09, 4.18, 15.45], [0.0, 4.18, 17.43], [-2.09, 2.09, 17.57], [-0.07, 4.16, 20.02], [-2.09, 2.11, 20.18], [-0.01, 4.18, 22.19], [2.11, 4.16, 22.04], [0.01, 6.28, 22.15], [2.02, 6.23, 24.2], [0.26, 4.19, 24.17], [-0.12, 4.19, 49.35], [-0.12, 6.16, 48.02], [-2.39, 4.19, 48.27], [-0.12, 2.23, 48.02], [2.15, 4.19, 48.27], [1.97, 2.1, 46.68], [1.97, 6.28, 46.68], [1.97, 4.19, 45.23], [-0.12, 2.1, 45.17], [-2.21, 4.19, 45.23], [-0.12, 6.28, 45.17], [-0.12, 4.19, 43.74], [4.07, 4.19, 43.74], [-0.12, 6.28, 42.27], [-2.21, 4.19, 42.27], [-0.12, 2.1, 42.27], [1.97, 4.19, 42.27], [1.97, 2.1, 40.79], [1.97, 6.28, 40.79], [1.97, 4.19, 39.32], [-0.12, 2.1, 39.32], [-2.21, 4.19, 39.32], [-0.12, 6.28, 39.32], [-0.12, 4.19, 37.85], [4.07, 4.19, 37.85], [-0.12, 6.28, 36.38], [-2.21, 4.19, 36.38], [-0.12, 2.1, 36.38], [1.97, 4.19, 36.38], [1.97, 2.1, 34.9], [1.97, 6.28, 34.9], [1.97, 4.19, 33.43], [-0.12, 2.1, 33.43], [-2.21, 4.19, 33.43], [-0.12, 6.28, 33.43], [-0.12, 4.19, 31.96], [4.07, 4.19, 31.96], [-0.12, 6.29, 30.47], [-2.2, 4.19, 30.53], [-0.12, 2.09, 30.47], [1.97, 4.19, 30.52], [1.97, 2.1, 29.01], [1.98, 6.28, 29.01], [2.2, 4.2, 27.67], [-0.12, 2.31, 27.45], [-2.43, 4.2, 27.69], [-0.12, 6.07, 27.46], [4.08, 4.2, 26.14]], "relaxed_positions_A": [[4.17, 4.19, 6.65], [-2.09, 6.28, 6.77], [4.18, 4.18, 8.72], [-2.1, 4.18, 8.72], [-0.01, 2.09, 8.72], [2.09, 2.09, 10.72], [-0.01, 0.01, 10.87], [2.09, 2.09, 13.33], [0.0, 0.0, 13.46], [2.09, 2.09, 15.45], [0.0, 2.09, 15.45], [-2.09, 4.18, 15.45], [0.0, 0.0, 17.43], [2.09, 2.09, 17.57], [-4.07, 4.19, 20.05], [-2.09, 6.26, 20.18], [4.18, 4.18, 22.12], [-2.1, 4.19, 22.29], [-0.01, 2.08, 22.16], [2.03, 2.13, 24.19], [4.08, 4.18, 24.31], [-0.01, 4.19, 6.65], [-2.09, 2.09, 6.77], [-0.0, 4.18, 8.72], [2.09, 4.18, 8.72], [-0.01, 6.27, 8.72], [2.09, 6.27, 10.72], [-0.01, 4.19, 10.87], [-2.09, 2.09, 13.33], [0.0, 4.18, 13.46], [-2.09, 2.09, 15.45], [0.0, 6.27, 15.45], [2.09, 4.18, 15.45], [0.0, 4.18, 17.43], [-2.09, 2.09, 17.57], [-0.06, 4.18, 20.03], [-2.09, 2.11, 20.18], [-0.0, 4.18, 22.18], [2.12, 4.18, 22.05], [0.01, 6.29, 22.15], [2.03, 6.23, 24.19], [0.27, 4.19, 24.18], [-0.13, 4.19, 49.39], [-0.13, 6.16, 48.06], [-2.4, 4.19, 48.32], [-0.13, 2.23, 48.06], [2.13, 4.19, 48.32], [1.96, 2.1, 46.72], [1.96, 6.28, 46.72], [1.96, 4.19, 45.28], [-0.13, 2.1, 45.22], [-2.22, 4.19, 45.28], [-0.13, 6.28, 45.22], [-0.13, 4.19, 43.78], [4.05, 4.19, 43.78], [-0.13, 6.28, 42.31], [-2.22, 4.19, 42.31], [-0.13, 2.1, 42.31], [1.96, 4.19, 42.31], [1.96, 2.1, 40.84], [1.96, 6.28, 40.84], [1.96, 4.19, 39.37], [-0.13, 2.1, 39.37], [-2.22, 4.19, 39.37], [-0.13, 6.28, 39.37], [-0.13, 4.19, 37.89], [4.05, 4.19, 37.89], [-0.13, 6.28, 36.42], [-2.22, 4.19, 36.42], [-0.13, 2.1, 36.42], [1.96, 4.19, 36.42], [1.96, 2.1, 34.95], [1.96, 6.28, 34.95], [1.96, 4.19, 33.48], [-0.13, 2.1, 33.48], [-2.22, 4.19, 33.48], [-0.13, 6.28, 33.48], [-0.13, 4.19, 32.01], [4.05, 4.19, 32.01], [-0.13, 6.3, 30.52], [-2.21, 4.19, 30.56], [-0.13, 2.08, 30.52], [1.95, 4.19, 30.56], [1.96, 2.1, 29.08], [1.96, 6.28, 29.08], [2.14, 4.19, 27.69], [-0.13, 2.27, 27.5], [-2.41, 4.19, 27.7], [-0.13, 6.1, 27.5], [4.09, 4.19, 26.15]], "largest_force_eV_per_A": 0.054}, "notes_on_the_results": {"warnings": ["Alone, the slab of TiNiSn has states deep in its gap, as a face that isn't fully reconstructed does. Its bare levels, the dipole and the work may therefore be far from a real surface's, and so may the line-up where the crystals hardly bond.", "The joined cell has next to no gap in r²SCAN, so the offsets depend on how the states there are filled."]}, "run_times": ["structure search with the learned potential PET-MAD and D3 (90 atoms): 155 s on 16 vCPUs (AMD EPYC).", "r²SCAN+rVV10 potentials and edges of a bulk crystal in our DFT code, 2 runs (3 to 7 atoms): 7 to 8 s each on 16 vCPUs (AMD EPYC).", "HSE06 band edges of a bulk crystal in our DFT code, 2 runs (3 to 7 atoms): 9 s each on 16 vCPUs (AMD EPYC, Intel Xeon).", "r²SCAN+rVV10 relaxation of a slab in our DFT code, 3 runs (42 to 90 atoms): 60 to 827 s each on 16 vCPUs (Intel Xeon).", "r²SCAN+rVV10 single point of a slab in our DFT code, 3 runs (42 to 90 atoms): 17 to 210 s each on 16 vCPUs (AMD EPYC, Intel Xeon)."]}